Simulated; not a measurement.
{"formula": "Ta8O13(SO4)8", "space_group": "R-3", "property": "Bader charges", "method": {"name": "r²SCAN, with Bader's analysis of the density", "program": "our DFT code", "known_error": "In our tests on over 100 crystals, our DFT code's and VASP's mean charges of an element differed by 0.01 e in the median, and by about 0.3 e at most, in perchlorates, where our DFT code's match a calculation with all the electrons."}, "notes": ["Sites are numbered by element in the order of the structure's list, and are given only where an element's atoms differ by 0.05 e or more.", "A Bader charge is not an oxidation state: in a salt it's usually smaller, and in an alloy it also counts how the atoms share the space.", "Our own script averages the atoms' charges, and gives any maximum of the density on a bond between two like atoms of a non-metal or metalloid to those atoms.", "The values leave out spin–orbit coupling.", "The remaining notes are on the crystal's structure and ground state.", "Where the moments lie on non-metals, the gap in r²SCAN can be far narrower than a hybrid functional's.", "With spin–orbit coupling a gap in r²SCAN is usually too narrow, so it needn't be nearer the real one than the gap without.", "r²SCAN can choose the wrong magnetic order, or give one to a crystal that really has none."], "caution": "The crystal's structure or ground state is in some doubt; see the notes after the results.", "values": {"mean_charges_e": {"Ta": 3.12, "S": 4.11, "O": -1.29}, "charges_of_unlike_sites_e": {"O1": -0.01, "O2": -1.32, "O3": -1.38, "O4": -1.4, "O5": -1.36, "O6": -1.34, "O7": -1.17, "O8": -1.16, "O9": -1.38}, "mean_basin_volumes_Å3": {"Ta": 9.2, "S": 3.5, "O": 15.5}}, "structure": {"cell": {"a": 10.373, "c": 26.486}, "sites": [["Ta", "6c", 0, 0, 0.3759], ["Ta", "18f", 0.0062, 0.4536, 0.8747], ["S", "6c", 0, 0, 0.1458], ["S", "18f", 0.0653, 0.4988, 0.3829], ["O", "3a", 0, 0, 0], ["O", "6c", 0, 0, 0.0926], ["O", "18f", -0.0035, 0.1322, 0.1674], ["O", "18f", 0.028, 0.8368, 0.2514], ["O", "18f", 0.0253, 0.5965, 0.4134], ["O", "18f", 0.0315, 0.759, 0.9657], ["O", "18f", 0.0505, 0.2933, 0.5008], ["O", "18f", 0.0697, 0.8908, 0.4137], ["O", "18f", 0.0733, 0.8975, 0.6731]], "relaxed_in": "r²SCAN", "starting_structure": "a guess, made by putting other elements into another crystal's structure, and relaxing or resizing it with learned potentials"}, "ground_state": {"method": "r²SCAN", "program": "our DFT code", "energy_above_hull_meV_per_atom": 0, "magnetic_order": "ferromagnetic", "kind_of_order_is_decided_in_this_method": false}, "notes_on_the_results": {"notes": ["The basins leave out 3% of the cell, where the density is under 0.001 electrons per bohr³.", "The remaining notes are on the crystal's structure and ground state.", "The magnetic order is undecided, since the lowest states are too close to rank with confidence.", "A distortion to a lower symmetry strains the crystal by up to 0.4% and shifts atoms by up to 0.09 Å, which is averaged out in the structure that is given.", "The ground state's band edges weren't searched for again with spin–orbit coupling, so its gap with that may be too wide."]}, "run_times": {"this_property": ["Our DFT code, r²SCAN single point with Bader charges (122 atoms, 24 k-points, spin-polarised): 17 min on 16 vCPUs (AMD EPYC)."]}}